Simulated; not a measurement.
{"material": "Fm-3m TiC(100) on P-3m1 CaCd₂P₂(0001)", "family": "metals on semiconductors and insulators", "design": {"substrate": "CaCd2P2", "film": "TiC", "fit": 1}, "method": "One abrupt interface between two stoichiometric slabs in vacuum, at 0 K, with the film strained to the substrate. Indices are on the axes of each space group's standard setting. Each crystal was relaxed beforehand in r²SCAN+rVV10 in VASP. The learned potential PET-MAD ranked its faces and endings, and with D3 chose the arrangement, and but for magnetic metals and some other magnets set the film's thinning and inner displacements and each slab's far face, which DFT holds as they are. r²SCAN+rVV10 in our DFT code (PAW, 480 eV, dipole correction) relaxed up to 6 Å on each side of the interface, and the same atoms of each slab alone, for up to three pairs of endings. The values are those of the pair with the highest work of separation less the cost of its two cuts, which is the potential's less what the bare slabs gain in DFT. Band edges are those of the unstrained bulk crystals in HSE06, plus any spin–orbit shift from r²SCAN in VASP, lined up by the atoms' potentials in each slab's middle, and followed to the interface along any field there.", "check_against_measurements": {"summary": "The barriers were compared with published measurements on 249 pairs, whatever face was measured and with a pair's two barriers related by its measured gap, and were 0.45 eV off for electrons and 0.53 for holes (root mean square), with the largest misses on wide gaps. Their differences between two substrates under one metal beat predicting none, though for electrons only narrowly without the gaps of over 5 eV, but those between two metals on one substrate didn't: they were 0.44 eV off against 0.38, though 70% of those measured at 0.2 eV or more had the right sign. The works were compared with those of 62 pairs, mostly from liquid drops on ceramics or glass and then raised by 28% (the median by which the solid metals' calculated surface energies exceed their liquids' measured surface tensions), and were 0.76 J/m² too high on average, most of all on nitrides, SiC and diamond, and their differences were worse than predicting none (1.04 against 0.54 J/m²). The dipole is unchecked. Where two metals' barriers were calculated to differ by 0.65 eV or more, the measured difference was typically a third of that, so a ranking of metals is the calculation's, and may not hold in real contacts. The 25 electron barriers that were calculated at 0.6 eV or less, with 1.5 eV or more for holes, were 0.5 eV too low on average. About a fifth of the library was added after this comparison: most of its magnets, ordered alloys and semimetals, every crystal of over 24 atoms, and those with Pr, Nd or a noble gas. Eleven electron barriers with those metals, seven of them Cr's, were then 0.77 eV off, or 0.43 without Cr on BN, which was 2.2 eV too low. Three more were stopped unfinished.", "properties": {"electron barrier": {"bar": "missed, with an error in a change of substrate of 0.63 eV, against a bar of 0.40 and 1.31 for predicting no change", "least_change_taken_as_resolved": "0.65 eV"}, "hole barrier": {"bar": "missed, with an error in a change of substrate of 0.80 eV, against a bar of 0.40 and 1.71 for predicting no change", "least_change_taken_as_resolved": "0.8 eV"}}, "failed": {"a barrier's change between two metals on one substrate": "an error of 0.44 eV, against a bar of 0.40 and 0.38 for predicting no change", "work of separation": "an error in a change of 1.04 J/m², against a bar of 0.45 and 0.54 for predicting no change"}}, "warnings": ["Nothing tests how far the two crystals would react in time, or whether this interface could be grown. Other faces, endings or oxygen contents can give very different values."], "caution": "Some of these results are doubtful; see the notes after them.", "substrate": {"formula": "CaCd2P2", "space_group": "P-3m1", "lattice_lengths_A": [4.277, 4.277, 7.011], "face": "(0001)", "cells_in_the_ending": 1, "outer_planes_before_relaxing": "Cd, P at 0.9 Å, Ca at 2.5 Å", "on_the_relaxed_bare_face": "each element's outermost atom lies at a depth of 0.0 Å for Cd, 0.6 Å for P and 2.3 Å for Ca", "hse06_gap_eV": 1.62, "r2scan_rvv10_gap_without_spin_orbit_coupling_eV": 1.33, "spin_orbit_coupling_included": true, "bare_ionisation_energy_eV": 4.38, "bare_electron_affinity_eV": 2.76}, "film": {"formula": "TiC", "space_group": "Fm-3m", "lattice_lengths_A": [4.326, 4.326, 4.326], "face": "(100)", "cells_in_the_ending": 1, "outer_planes_before_relaxing": "TiC, TiC at 2.2 Å", "on_the_relaxed_bare_face": "each element's outermost atom lies at a depth of 0.0 Å for C and 0.1 Å for Ti", "note": "The lattice lengths are the unstrained crystal's, and the bare levels the strained film's.", "bare_work_function_eV": 4.63}, "fit": "5 cells of TiC(100) on 3 of CaCd₂P₂(0001), with [001] along [11-20], in 47.5 Å² and 120 atoms; the film is strained by +2.8% and −1.1% in the plane and −0.1% along its normal", "values": {"electron_barrier_eV": 1.44, "hole_barrier_eV": 0.17, "work_of_separation_J_per_m2": 0.87, "shortest_distance_across_A": 2.41, "interface_dipole_eV": 0.42}, "standard_errors": {"electron_barrier_eV": 0.2, "hole_barrier_eV": 0.2, "interface_dipole_eV": 0.2}, "definitions": {"electron_barrier_eV": "The substrate's conduction edge less the Fermi level.", "hole_barrier_eV": "The Fermi level less the substrate's valence edge.", "work_of_separation_J_per_m2": "The energy to part the interface into two relaxed slabs, with the film still strained.", "shortest_distance_across_A": "The shortest distance between an atom of the substrate and one of the film.", "interface_dipole_eV": "How far joining raises the film's levels against the substrate's, from where a common vacuum level puts them.", "standard_errors": "Rough allowances for tied endings, a field in a slab, charge in r²SCAN's bands or a semimetal's gap on the k-mesh. They aren't statistical, and leave out the method's own error."}, "search": ["the learned potential PET-MAD, with D3's dispersion, relaxed 32 placings, and has a work of separation of 1.06 J/m² for this one", "CaCd₂P₂ ends, before relaxing and in one cell of its face, in Cd, P at 0.9 Å, Ca at 2.5 Å", "TiC ends, before relaxing and in one cell of its face, in TiC, TiC at 2.2 Å"], "other_endings": [], "bonding": "shortest distance across 2.41 Å (C–Cd, the film's atom first); contacts within 1.17 times their covalent radii and 0.7 Å of both atoms' shortest: C–Cd 4.2 per nm² at 2.41–2.42 Å, Ti–Cd 6.3 per nm² at 2.96–3.09 Å", "structure": {"cell_A": [[4.277, 0.0, 0.0], [-2.139, 11.113, 0.0], [0.0, 0.0, 53.76]], "symbols": "Cd P Ca P Cd Cd P Ca P Cd Cd P Ca P Cd Cd P Ca P Cd Cd P Ca P Cd Cd P Ca P Cd Cd P Ca P Cd Cd P Ca P Cd Cd P Ca P Cd Cd P Ca P Cd Cd P Ca P Cd Cd P Ca P Cd Ti C Ti C Ti C Ti C Ti C Ti C Ti C Ti C Ti C Ti C Ti C Ti C Ti C Ti C Ti C Ti C Ti C Ti C Ti C Ti C Ti C Ti C Ti C Ti C Ti C Ti C Ti C Ti C Ti C Ti C", "substrate_atoms": 60, "positions_from_the_learned_potential_A": [[2.14, 1.24, 7.33], [-0.0, 2.47, 7.87], [0.0, 0.0, 9.66], [2.14, 1.24, 11.32], [-0.0, 2.47, 12.15], [2.14, 1.23, 14.08], [-0.0, 2.47, 14.94], [0.0, 0.0, 16.62], [2.14, 1.23, 18.3], [-0.0, 2.47, 19.16], [2.14, 1.23, 21.09], [-0.0, 2.47, 21.95], [0.0, 0.0, 23.63], [2.14, 1.23, 25.31], [-0.0, 2.47, 26.17], [2.14, 1.23, 28.11], [-0.0, 2.47, 28.9], [-0.0, 0.07, 30.61], [2.14, 1.3, 32.23], [0.0, 2.5, 33.23], [-0.0, 4.94, 7.33], [2.13, 6.18, 7.87], [2.14, 3.71, 9.66], [0.0, 4.94, 11.32], [2.14, 6.17, 12.15], [-0.0, 4.94, 14.08], [2.14, 6.17, 14.94], [2.14, 3.7, 16.62], [-0.0, 4.94, 18.3], [2.14, 6.17, 19.16], [-0.0, 4.94, 21.09], [2.14, 6.17, 21.95], [2.14, 3.7, 23.63], [-0.0, 4.94, 25.31], [2.14, 6.17, 26.17], [-0.0, 4.94, 28.11], [2.14, 6.17, 28.91], [2.14, 3.71, 30.63], [0.0, 4.91, 32.28], [2.14, 5.97, 33.23], [2.14, 8.65, 7.33], [-0.0, 9.88, 7.87], [0.0, 7.41, 9.66], [2.14, 8.64, 11.32], [-0.0, 9.88, 12.15], [2.14, 8.64, 14.08], [-0.0, 9.88, 14.94], [-0.0, 7.41, 16.62], [2.14, 8.64, 18.3], [-0.0, 9.88, 19.16], [2.14, 8.64, 21.09], [-0.0, 9.88, 21.95], [-0.0, 7.41, 23.63], [2.14, 8.64, 25.31], [-0.0, 9.88, 26.17], [2.14, 8.64, 28.11], [-0.0, 9.87, 28.94], [-0.0, 7.34, 30.67], [2.14, 8.51, 32.42], [-0.0, 9.9, 32.84], [0.02, 3.04, 46.33], [2.16, 3.05, 46.43], [2.16, 3.05, 44.25], [0.02, 3.04, 44.26], [0.02, 3.05, 42.11], [2.16, 3.05, 42.11], [2.16, 3.07, 39.95], [0.02, 3.06, 39.93], [0.02, 3.06, 37.78], [2.16, 3.05, 37.75], [2.16, 2.97, 35.69], [0.02, 2.99, 35.57], [0.02, 7.49, 46.33], [2.16, 7.49, 46.43], [2.16, 7.49, 44.25], [0.02, 7.49, 44.26], [0.02, 7.49, 42.11], [2.16, 7.49, 42.11], [2.16, 7.47, 39.96], [0.02, 7.48, 39.95], [0.02, 7.47, 37.81], [2.16, 7.49, 37.79], [2.16, 7.58, 35.7], [0.02, 7.53, 35.65], [2.16, 5.27, 46.33], [0.02, 5.27, 46.43], [0.02, 5.27, 44.25], [2.16, 5.27, 44.26], [2.16, 5.27, 42.11], [0.02, 5.27, 42.11], [0.02, 5.27, 39.94], [2.16, 5.27, 39.93], [2.16, 5.28, 37.75], [0.02, 5.26, 37.73], [0.02, 5.31, 35.6], [2.15, 5.3, 35.56], [2.16, 0.82, 46.33], [0.02, 0.82, 46.43], [0.02, 0.82, 44.25], [2.16, 0.82, 44.26], [2.16, 0.82, 42.11], [0.02, 0.82, 42.11], [0.02, 0.84, 39.97], [2.16, 0.83, 39.96], [2.16, 0.83, 37.85], [0.02, 0.83, 37.84], [0.02, 0.76, 35.8], [2.16, 0.79, 35.72], [2.16, 9.71, 46.33], [0.02, 9.71, 46.43], [0.02, 9.71, 44.25], [2.16, 9.71, 44.26], [2.16, 9.71, 42.11], [0.02, 9.71, 42.11], [0.02, 9.7, 39.98], [2.16, 9.71, 39.97], [2.16, 9.7, 37.87], [0.02, 9.71, 37.85], [0.02, 9.73, 35.84], [2.16, 9.74, 35.72]], "relaxed_positions_A": [[2.14, 1.24, 7.33], [-0.0, 2.47, 7.87], [0.0, 0.0, 9.66], [2.14, 1.24, 11.32], [0.0, 2.47, 12.15], [2.14, 1.23, 14.08], [0.0, 2.47, 14.94], [0.0, 0.0, 16.62], [2.14, 1.23, 18.3], [0.0, 2.47, 19.16], [2.14, 1.23, 21.09], [0.0, 2.47, 21.95], [0.0, 0.0, 23.63], [2.14, 1.23, 25.31], [0.0, 2.47, 26.17], [2.14, 1.23, 28.11], [0.0, 2.47, 28.92], [0.0, 0.09, 30.62], [2.14, 1.29, 32.29], [0.0, 2.51, 33.23], [-0.0, 4.94, 7.33], [2.13, 6.18, 7.87], [2.14, 3.71, 9.66], [0.0, 4.94, 11.32], [2.14, 6.17, 12.15], [0.0, 4.94, 14.08], [2.14, 6.17, 14.94], [2.14, 3.7, 16.62], [0.0, 4.94, 18.3], [2.14, 6.17, 19.16], [0.0, 4.94, 21.09], [2.14, 6.17, 21.95], [2.14, 3.7, 23.63], [0.0, 4.94, 25.31], [2.14, 6.17, 26.17], [0.0, 4.94, 28.11], [2.14, 6.17, 28.93], [2.14, 3.7, 30.64], [0.01, 4.91, 32.28], [2.14, 5.96, 33.23], [2.14, 8.65, 7.33], [-0.0, 9.88, 7.87], [0.0, 7.41, 9.66], [2.14, 8.64, 11.32], [0.0, 9.88, 12.15], [2.14, 8.64, 14.08], [0.0, 9.88, 14.94], [0.0, 7.41, 16.62], [2.14, 8.64, 18.3], [0.0, 9.88, 19.16], [2.14, 8.64, 21.09], [0.0, 9.88, 21.95], [0.0, 7.41, 23.63], [2.14, 8.64, 25.31], [0.0, 9.88, 26.17], [2.14, 8.64, 28.11], [0.0, 9.87, 28.98], [0.0, 7.33, 30.66], [2.14, 8.5, 32.46], [-0.0, 9.88, 32.78], [0.02, 3.05, 46.33], [2.16, 3.05, 46.43], [2.15, 3.05, 44.25], [0.02, 3.05, 44.27], [0.02, 3.05, 42.11], [2.16, 3.05, 42.12], [2.16, 3.06, 39.96], [0.02, 3.06, 39.94], [0.02, 3.06, 37.8], [2.15, 3.05, 37.76], [2.15, 2.98, 35.7], [0.01, 2.99, 35.59], [0.02, 7.49, 46.33], [2.16, 7.49, 46.43], [2.15, 7.49, 44.25], [0.02, 7.49, 44.27], [0.02, 7.49, 42.11], [2.16, 7.49, 42.12], [2.15, 7.48, 39.96], [0.02, 7.48, 39.96], [0.02, 7.48, 37.82], [2.15, 7.49, 37.79], [2.15, 7.58, 35.7], [0.02, 7.53, 35.65], [2.15, 5.27, 46.33], [0.02, 5.27, 46.43], [0.02, 5.27, 44.25], [2.15, 5.27, 44.27], [2.15, 5.27, 42.11], [0.02, 5.27, 42.12], [0.02, 5.27, 39.95], [2.15, 5.27, 39.93], [2.15, 5.28, 37.77], [0.02, 5.27, 37.74], [0.02, 5.3, 35.62], [2.15, 5.3, 35.56], [2.15, 0.82, 46.33], [0.02, 0.82, 46.43], [0.02, 0.82, 44.25], [2.15, 0.82, 44.27], [2.15, 0.82, 42.11], [0.02, 0.82, 42.12], [0.02, 0.84, 39.97], [2.16, 0.83, 39.97], [2.15, 0.83, 37.86], [0.02, 0.83, 37.83], [0.02, 0.77, 35.78], [2.16, 0.78, 35.71], [2.15, 9.71, 46.33], [0.02, 9.71, 46.43], [0.02, 9.72, 44.25], [2.15, 9.71, 44.27], [2.15, 9.72, 42.11], [0.02, 9.71, 42.12], [0.02, 9.71, 39.98], [2.16, 9.71, 39.97], [2.16, 9.71, 37.87], [0.02, 9.71, 37.85], [0.02, 9.73, 35.82], [2.16, 9.74, 35.71]], "largest_force_eV_per_A": 0.014}, "notes_on_the_results": {"known_limit": "Against measurements of liquid metals on crystals with a gap, this method's works of separation did worse than predicting no change. They are those of ideal, clean faces, and can be many times the measured ones, above all on diamond, SiC and nitrides. ", "warnings": ["The Fermi level has reached r²SCAN's own valence band, whose carriers hold it back, so the barriers are less sure. The edges are read just behind the relaxed atoms."]}, "run_times": ["structure search with the learned potential PET-MAD and D3 (120 atoms): 128 s on 16 vCPUs (AMD EPYC).", "r²SCAN+rVV10 potentials and edges of a bulk crystal in our DFT code (5 atoms): 6 s on 16 vCPUs (AMD EPYC).", "HSE06 band edges of a bulk crystal in our DFT code (5 atoms): 10 s on 16 vCPUs (AMD EPYC).", "r²SCAN+rVV10 relaxation of a slab in our DFT code, 3 runs (60 to 120 atoms): 38 to 396 s each on 16 vCPUs (AMD EPYC, Intel Xeon).", "r²SCAN+rVV10 single point of a slab in our DFT code, 3 runs (60 to 120 atoms): 69 to 829 s each on 16 vCPUs (Intel Xeon)."]}